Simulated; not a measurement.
{"title": "Be dissolved in Ta₄N₅", "series": ["Be in conducting nitrides, between the sites", "Be in conducting nitrides, on a metal's site", "Be in conducting nitrides, on a non-metal's site", "Guests in Ta₄N₅, between the sites", "Guests in Ta₄N₅, on the N site", "Guests in Ta₄N₅, on the Ta site"], "method": "Plane-wave PAW DFT in our DFT code, in a neutral periodic cell of the ideal crystal, of fixed size, at 0 K, with no zero-point energy or spin–orbit coupling. The learned potential PET-MAD-S 1.6 proposed starting structures, and gives none of the values. r²SCAN relaxed them with quicker settings: a 2×2×2 k-mesh, a smearing of 0.2 eV, coarser grids, larger cores for a host's late metals, and plane waves that fade out around 390 eV. r²SCAN's energies are single points at those structures, on a 5×5×5 mesh (interpolated from a coarser one) with that cutoff at 510 eV and a search for lower electronic and magnetic states, and are extrapolated from a smearing of 0.1 eV to none. PBEsol, RPBE and optB86b-vdW gave single points on the coarse mesh, with spin only where r²SCAN has moments and with those structures stretched to each one's own lattice, and take r²SCAN's correction for the mesh. Tantalum has 13 valence electrons.", "definitions": "A solution energy is that of putting one guest atom in the crystal, and is positive where that costs energy. The guest comes from hexagonal close-packed Be. A removed host atom goes to a reservoir at either of two limits. Each is where the host meets that pure element (body-centred cubic Ta; N₂ gas) or, if that comes first, where the other element's vacancies cost nothing. Each method has its own limits, which are named as in r²SCAN. These are outer bounds, which ignore antisites, the host's other compounds and any that the guest would form. A relaxation volume is by how much the defect would swell the crystal at a fixed shape (which the bulk modulus also assumes), from the cell's pressure. The strain energy is roughly what that swelling would take off the solution energy, and hasn't been taken off. A route's highest saddle includes the making of any vacancy, and so is its activation energy in equilibrium, along its easiest direction. Routes and sites that aren't listed aren't compared, and may be lower.", "known_errors": "These solution energies haven't been checked against measurements. Interstitials' barriers in compounds haven't been checked against measurements. In tests, a final mesh 1.6 times as dense moved 9 solution energies by 0.03 eV on average (0.9% of their size, and 0.06 eV at most). Cells of twice the size moved 15 solution energies by 0.05 eV on average (1.4% of their size, and 0.19 eV at most). VASP in our DFT code's place moved 9 solution energies by 0.01 eV on average (0.3% of their size, and 0.03 eV at most).", "doubts": ["Some of these results are doubtful; see the notes after them."], "host": {"name": "Ta₄N₅", "structure": "rock salt with ordered vacancies on a fifth of the metal sites", "space_group": "I4/m (87)", "r²SCAN lattice constants, Å": [6.864, 6.864, 4.267], "r²SCAN bulk modulus, GPa": 311, "supercell": "135 sites, at least 12.6 Å from their images", "formation energy, eV per atom": {"r²SCAN": -1.26, "PBEsol": -1.26, "RPBE": -0.89, "optB86b-vdW": -1.26}, "r²SCAN mean Bader charges, e": {"Ta": 2.19, "N": -1.75}, "r²SCAN chemical potentials, in eV from the pure elements'": {"Ta-rich": {"Ta": 0.0, "N": -2.27}, "N-rich (where Ta vacancies cost nothing)": {"Ta": -1.96, "N": -0.7}}}, "sites": {"on the Ta site": {"solution energy, eV": {"against pure Ta": {"r²SCAN": 1.17, "PBEsol": 1.78, "RPBE": 1.18, "optB86b-vdW": 1.51}, "Ta-rich": {"r²SCAN": 1.17, "PBEsol": 1.78, "RPBE": 1.18, "optB86b-vdW": 1.51}, "N-rich (where Ta vacancies cost nothing)": {"r²SCAN": -0.79, "PBEsol": -1.05, "RPBE": -0.59, "optB86b-vdW": -1.04}}, "agreement": "r²SCAN, PBEsol, RPBE and optB86b-vdW put its value against pure Ta from 1.17 to 1.78 eV, a spread of 52% of r²SCAN's value.", "in r²SCAN": {"guest's nearest atoms' distances, Å": {"N": [1.69, 1.69, 1.76]}, "guest's Bader charge, e": 1.74, "guest's Bader volume, Å³": 1.7, "guest's moment, μB": 0.0, "relaxation volume, Å³": -2.5, "those distances in the perfect crystal, Å": {"N": [2.07, 2.14, 2.14, 2.17, 2.2, 2.21]}, "guest's distance from the site, Å": 0.7, "largest move of a host atom, Å": 0.2, "strain energy of the fixed cell, eV": 0.0, "atoms around the guest (x y z from it, Å)": "N -0.38 -0.39 -1.59; N 0.24 1.62 0.43; N 1.42 -0.95 0.45; Ta 2.20 1.11 0.50; N -2.50 0.44 0.49; Ta 1.78 -0.98 -1.69; N -1.08 -2.38 0.49; N -0.41 -0.41 2.67; Ta -2.47 0.25 -1.57; Ta -1.60 2.44 0.49; Ta -1.21 -2.42 -1.53; N 2.42 1.11 -1.62; Ta 1.62 -0.91 2.63; Ta 0.97 -3.13 0.49; N -1.87 2.38 -1.66"}}, "on the N site": {"solution energy, eV": {"against pure N": {"r²SCAN": 3.3, "PBEsol": 3.21, "RPBE": 2.73, "optB86b-vdW": 3.21}, "Ta-rich": {"r²SCAN": 1.03, "PBEsol": 0.94, "RPBE": 1.12, "optB86b-vdW": 0.94}, "N-rich (where Ta vacancies cost nothing)": {"r²SCAN": 2.59, "PBEsol": 3.21, "RPBE": 2.54, "optB86b-vdW": 2.99}}, "agreement": "r²SCAN, PBEsol, RPBE and optB86b-vdW put its value against pure N from 2.73 to 3.30 eV, a spread of 17% of r²SCAN's value.", "in r²SCAN": {"guest's nearest atoms' distances, Å": {"N": [1.69, 1.95, 1.95]}, "guest's Bader charge, e": 1.48, "guest's Bader volume, Å³": 3.0, "guest's moment, μB": 0.0, "relaxation volume, Å³": -0.2, "those distances in the perfect crystal, Å": {"Ta": [2.14, 2.14, 2.17, 2.2, 2.21]}, "guest's distance from the site, Å": 1.96, "largest move of a host atom, Å": 0.26, "strain energy of the fixed cell, eV": 0.0, "atoms around the guest (x y z from it, Å)": "N 0.82 1.48 0.00; N 0.16 -0.51 -1.88; N 0.17 -0.51 1.88; N 2.29 -1.19 0.00; Ta -1.36 2.22 0.00; Ta -1.84 0.15 1.99; Ta -1.84 0.15 -1.99; N -0.47 -2.73 0.00; Ta 0.95 1.43 -2.23; Ta 0.95 1.43 2.23; Ta 2.97 0.95 -0.01; Ta -0.57 -2.48 2.07; N -1.12 2.21 -2.15; N -1.12 2.21 2.15; Ta -0.57 -2.48 -2.07; Ta 2.11 -1.33 2.14; Ta 2.11 -1.33 -2.14; Ta -2.59 -2.04 0.00", "each Wyckoff site's energy over the lowest, with the quicker settings, eV": [["2b", 1.6], ["8h", 0.0]]}}, "added, as an interstitial": {"solution energy, eV": {"r²SCAN": 0.83, "PBEsol": 0.61, "RPBE": 0.98, "optB86b-vdW": 0.61}, "agreement": "r²SCAN, PBEsol, RPBE and optB86b-vdW put it from 0.61 to 0.98 eV, a spread of 45% of r²SCAN's value.", "in r²SCAN": {"form": "The guest lies off the sites, 1.9 Å from the nearest.", "guest's nearest atoms' distances, Å": {"N": [1.72, 1.73, 1.79]}, "guest's Bader charge, e": 1.74, "guest's Bader volume, Å³": 1.7, "guest's moment, μB": 0.0, "relaxation volume, Å³": 2.1, "atoms around the guest (x y z from it, Å)": "N -1.51 0.80 -0.22; N -0.17 -1.70 -0.22; N 0.39 0.21 1.73; N 0.43 0.24 -2.32; N 1.05 2.32 -0.24; N 2.52 -0.39 -0.24; Ta -0.35 -1.78 2.00; Ta -2.37 -1.32 -0.24; Ta -1.57 1.03 1.98; Ta -0.32 -1.72 -2.44; Ta -1.52 1.00 -2.43; Ta 2.39 -0.49 1.94; Ta 1.18 2.19 1.93; Ta -1.08 2.99 -0.24; Ta 1.97 -2.51 -0.24; N -2.38 -1.07 1.87; Ta 2.38 -0.49 -2.41; Ta 1.18 2.19 -2.40; N -2.37 -1.06 -2.34", "strain energy of the fixed cell, eV": 0.0}}}, "compared": {"Ta-rich": {"lowest of these sites": {"r²SCAN": "interstitial", "PBEsol": "interstitial", "RPBE": "interstitial", "optB86b-vdW": "interstitial"}, "each route's highest saddle over the guest on its lowest site, eV": {"as an interstitial": {"r²SCAN": 4.58, "PBEsol": 4.96, "RPBE": 4.4, "optB86b-vdW": 4.74}}}, "N-rich (where Ta vacancies cost nothing)": {"lowest of these sites": {"r²SCAN": "Ta site", "PBEsol": "Ta site", "RPBE": "Ta site", "optB86b-vdW": "Ta site"}, "each route's highest saddle over the guest on its lowest site, eV": {"as an interstitial": {"r²SCAN": 6.2, "PBEsol": 6.63, "RPBE": 5.97, "optB86b-vdW": 6.39}}}}, "notes_on_the_results": {"doubts": ["The route as an interstitial has doubts, which its own record lists."]}, "run_times": ["r²SCAN relaxation of the perfect supercell, in our DFT code (135 atoms): 188 s on 16 vCPUs (AMD EPYC).", "r²SCAN single points at the full cutoff, on the fine mesh with a search for lower electronic states, and on the coarse mesh, in our DFT code (135 atoms): 647 s on 16 vCPUs (AMD EPYC).", "single points in PBEsol, RPBE, optB86b-vdW, in our DFT code (135 atoms): 196 s on 8 vCPUs (AMD EPYC).", "relaxations of a reference crystal or molecule in each functional, in our DFT code, 8 runs (1 to 9 atoms): 5 to 170 s each on 8 vCPUs (AMD EPYC).", "a search for single sites' forms with the learned potential PET-MAD-S 1.6, which only proposes structures, 2 runs (135 atoms): 141 to 593 s each on 4 vCPUs (AMD EPYC).", "r²SCAN relaxations of one site, in our DFT code, 2 runs (135 atoms): 223 to 1,491 s each on 8 vCPUs (AMD EPYC 9755).", "r²SCAN single points at the full cutoff, on the fine mesh with a search for lower electronic states, and on the coarse mesh, in our DFT code, 6 runs (135 to 136 atoms): 37 to 70 s each on one H100.", "single points in PBEsol, RPBE, optB86b-vdW, in our DFT code, 3 runs (135 to 136 atoms): 11 to 24 s each on one H100.", "a search for forms and paths with the learned potential PET-MAD-S 1.6, which only proposes structures, 2 runs (136 atoms): 2,142 to 2,789 s each on 8 vCPUs (AMD EPYC).", "a stretch of the search for the lowest path, which is many r²SCAN relaxations and elastic bands, in our DFT code, 3 runs (136 atoms): 787 to 1,373 s each on one H100.", "a search for forms and paths with the learned potential PET-OMat-S 1.0, which only proposes structures (136 atoms): 2,466 s on 8 vCPUs (AMD EPYC)."]}